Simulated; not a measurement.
{"material": "R-3 Pd₂₀Te₇(01-12) on R-3m NaInS₂(10-14)", "family": "metals on semiconductors and insulators", "design": {"substrate": "NaInS2", "film": "Pd20Te7", "fit": 1}, "method": "One abrupt interface between two stoichiometric slabs in vacuum, at 0 K, with the film strained to the substrate. Indices are on the axes of each space group's standard setting. Each crystal was relaxed beforehand in r²SCAN+rVV10 in VASP. The learned potential PET-MAD ranked its faces and endings, and with D3 chose the arrangement, and but for magnetic metals and some other magnets set the film's thinning and inner displacements and each slab's far face, which DFT holds as they are. r²SCAN+rVV10 in our DFT code (PAW, 480 eV, dipole correction) relaxed up to 6 Å on each side of the interface, and the same atoms of each slab alone, for up to three pairs of endings. The values are those of the pair with the highest work of separation less the cost of its two cuts, which is the potential's less what the bare slabs gain in DFT. Band edges are those of the unstrained bulk crystals in HSE06, plus any spin–orbit shift from r²SCAN in VASP, lined up by the atoms' potentials in each slab's middle, and followed to the interface along any field there.", "check_against_measurements": {"summary": "The barriers were compared with published measurements on 249 pairs, whatever face was measured and with a pair's two barriers related by its measured gap, and were 0.45 eV off for electrons and 0.53 for holes (root mean square), with the largest misses on wide gaps. Their differences between two substrates under one metal beat predicting none, though for electrons only narrowly without the gaps of over 5 eV, but those between two metals on one substrate didn't: they were 0.44 eV off against 0.38, though 70% of those measured at 0.2 eV or more had the right sign. The works were compared with those of 62 pairs, mostly from liquid drops on ceramics or glass and then raised by 28% (the median by which the solid metals' calculated surface energies exceed their liquids' measured surface tensions), and were 0.76 J/m² too high on average, most of all on nitrides, SiC and diamond, and their differences were worse than predicting none (1.04 against 0.54 J/m²). The dipole is unchecked. Where two metals' barriers were calculated to differ by 0.65 eV or more, the measured difference was typically a third of that, so a ranking of metals is the calculation's, and may not hold in real contacts. The 25 electron barriers that were calculated at 0.6 eV or less, with 1.5 eV or more for holes, were 0.5 eV too low on average. About a fifth of the library was added after this comparison: most of its magnets, ordered alloys and semimetals, every crystal of over 24 atoms, and those with Pr, Nd or a noble gas. Eleven electron barriers with those metals, seven of them Cr's, were then 0.77 eV off, or 0.43 without Cr on BN, which was 2.2 eV too low. Three more were stopped unfinished.", "properties": {"electron barrier": {"bar": "missed, with an error in a change of substrate of 0.63 eV, against a bar of 0.40 and 1.31 for predicting no change", "least_change_taken_as_resolved": "0.65 eV"}, "hole barrier": {"bar": "missed, with an error in a change of substrate of 0.80 eV, against a bar of 0.40 and 1.71 for predicting no change", "least_change_taken_as_resolved": "0.8 eV"}}, "failed": {"a barrier's change between two metals on one substrate": "an error of 0.44 eV, against a bar of 0.40 and 0.38 for predicting no change", "work of separation": "an error in a change of 1.04 J/m², against a bar of 0.45 and 0.54 for predicting no change"}}, "known_limit": "Against measurements of liquid metals on crystals with a gap, this method's works of separation did worse than predicting no change. They are those of ideal, clean faces, and can be many times the measured ones, above all on diamond, SiC and nitrides. Our DFT code often warns that a k-mesh, which is shifted off Γ, lacks the crystal's symmetry. For 107 bulk crystals with that warning, the HSE06 gaps were within 0.1 eV of VASP's. Its effect on the slabs is untested.", "warnings": ["Only those faces of Pd₂₀Te₇ that have small cells were tried, so it may have one of lower energy.", "Nothing tests how far the two crystals would react in time, or whether this interface could be grown. Other faces, endings or oxygen contents can give very different values."], "substrate": {"formula": "NaInS2", "space_group": "R-3m", "lattice_lengths_A": [3.808, 3.808, 19.697], "face": "(10-14)", "cells_in_the_ending": 1, "outer_planes_before_relaxing": "NaInS₂, NaInS₂ at 2.8 Å", "on_the_relaxed_bare_face": "each element's outermost atom lies at a depth of 0.0 Å for S, 0.2 Å for Na and 0.4 Å for In", "hse06_gap_eV": 2.8, "r2scan_rvv10_gap_without_spin_orbit_coupling_eV": 2.29, "spin_orbit_coupling_included": true, "bare_ionisation_energy_eV": 6.07, "bare_electron_affinity_eV": 3.27}, "film": {"formula": "Pd20Te7", "space_group": "R-3", "lattice_lengths_A": [11.879, 11.879, 11.262], "face": "(01-12)", "cells_in_the_ending": 1, "outer_planes_before_relaxing": "Pd, PdTe at 0.6 Å, Pd₃Te at 1.1 Å, Pd₂ at 1.5 Å", "on_the_relaxed_bare_face": "each element's outermost atom lies at a depth of 0.0 Å for Pd and 0.3 Å for Te", "note": "The lattice lengths are the unstrained crystal's, and the bare levels the strained film's.", "bare_work_function_eV": 4.66}, "fit": "1 cell of Pd₂₀Te₇(01-12) on 3 of NaInS₂(10-14), with [01-1-1] along [20-2-1], in 90.3 Å² and 165 atoms; the film is strained by +1.1% and −3.8% in the plane and +2.5% along its normal", "values": {"electron_barrier_eV": 0.99, "hole_barrier_eV": 1.81, "work_of_separation_J_per_m2": 0.94, "shortest_distance_across_A": 2.35, "interface_dipole_eV": 0.39}, "standard_errors": {}, "definitions": {"electron_barrier_eV": "The substrate's conduction edge less the Fermi level.", "hole_barrier_eV": "The Fermi level less the substrate's valence edge.", "work_of_separation_J_per_m2": "The energy to part the interface into two relaxed slabs, with the film still strained.", "shortest_distance_across_A": "The shortest distance between an atom of the substrate and one of the film.", "interface_dipole_eV": "How far joining raises the film's levels against the substrate's, from where a common vacuum level puts them."}, "search": ["the learned potential PET-MAD, with D3's dispersion, relaxed 48 placings of 3 pairs of endings, and has a work of separation of 0.99 J/m² for this one", "NaInS₂ ends, before relaxing and in one cell of its face, in NaInS₂, NaInS₂ at 2.8 Å", "Pd₂₀Te₇ ends, before relaxing and in one cell of its face, in Pd, PdTe at 0.6 Å, Pd₃Te at 1.1 Å, Pd₂ at 1.5 Å"], "other_endings": ["in the same DFT with Pd₂₀Te₇ ending in PdTe, Pd₃Te at 0.6 Å, Pd₂ at 1.1 Å, Pd₃Te at 1.5 Å, which ranks 0.11 J/m² behind: electron barrier 0.93 eV, hole barrier 1.88 eV, dipole +0.57 eV and work of separation 0.76 J/m², with a bare work function of 4.77 eV for Pd₂₀Te₇ and Pd–S nearest across (its joined cell's furthest atom, of Te, moved 0.48 Å)", "in the same DFT with Pd₂₀Te₇ ending in PdTe, Pd₂Te at 0.3 Å, Pd₂ at 0.8 Å, Pd₃Te at 1.2 Å, which ranks 0.19 J/m² behind: electron barrier 1.00 eV, hole barrier 1.80 eV, dipole +0.52 eV and work of separation 0.75 J/m², with a bare work function of 4.79 eV for Pd₂₀Te₇ and Pd–S nearest across (its joined cell's furthest atom, of Pd, moved 0.62 Å)"], "bonding": "shortest distance across 2.35 Å (Pd–S, the film's atom first); contacts within 1.17 times their covalent radii and 0.7 Å of both atoms' shortest: Pd–S 4.4 per nm² at 2.35–2.49 Å, Pd–In 3.3 per nm² at 2.70–3.05 Å, Te–Na 2.2 per nm² at 2.96–3.37 Å, Pd–Na 2.2 per nm² at 3.04–3.43 Å", "structure": {"cell_A": [[0.0, 7.902, 0.0], [-11.423, 0.0, 0.0], [0.0, 0.0, 48.0]], "symbols": "S Na In S S Na In S S Na In S S Na In S S Na In S S Na In S S Na In S S Na In S S Na In S S Na In S S Na In S S Na In S S Na In S S Na In S S Na In S S Na In S S Na In S S Na In S S Na In S S Na In S S Na In S Te Pd Te Pd Pd Pd Pd Te Pd Pd Pd Pd Te Pd Pd Pd Pd Te Pd Pd Pd Pd Te Pd Te Pd Pd Te Pd Te Pd Pd Pd Pd Te Pd Pd Pd Pd Te Pd Pd Pd Pd Te Pd Pd Pd Pd Te Pd Te Pd Pd Te Pd Te Pd Pd Pd Pd Te Pd Pd Pd Pd Te Pd Pd Pd Pd Te Pd Pd Pd Pd Te Pd Te Pd Pd", "substrate_atoms": 84, "positions_from_the_learned_potential_A": [[-5.71, 6.94, 7.38], [-3.8, 4.76, 7.54], [-3.8, 0.69, 7.81], [-5.71, 2.56, 7.67], [-3.81, 0.84, 10.35], [-5.71, 6.6, 10.28], [-5.71, 2.69, 10.32], [-3.81, 4.49, 10.42], [-5.71, 2.69, 12.98], [-3.81, 0.56, 13.08], [-3.81, 4.51, 13.08], [-5.71, 6.34, 13.18], [-3.81, 4.52, 15.72], [-5.71, 2.4, 15.82], [-5.71, 6.35, 15.82], [-3.81, 0.27, 15.92], [-5.71, 6.36, 18.46], [-3.81, 4.23, 18.56], [-3.81, 0.28, 18.56], [-5.71, 2.11, 18.66], [-3.82, 0.3, 21.24], [-5.7, 6.08, 21.31], [-5.7, 2.12, 21.29], [-3.8, 4.02, 21.45], [-5.71, 2.07, 23.97], [-7.55, 7.77, 23.79], [-7.57, 3.87, 24.07], [-5.67, 5.68, 24.41], [-1.9, 6.94, 7.38], [-11.42, 4.76, 7.54], [-11.42, 0.69, 7.81], [-1.91, 2.56, 7.67], [-11.42, 0.84, 10.35], [-1.9, 6.6, 10.28], [-1.9, 2.69, 10.32], [-0.0, 4.49, 10.42], [-1.9, 2.69, 12.98], [-0.0, 0.56, 13.08], [-0.0, 4.51, 13.08], [-1.9, 6.34, 13.18], [-0.0, 4.52, 15.72], [-1.9, 2.4, 15.82], [-1.9, 6.35, 15.82], [-0.0, 0.27, 15.92], [-1.9, 6.36, 18.46], [0.0, 4.23, 18.56], [-0.0, 0.28, 18.56], [-1.9, 2.11, 18.66], [-11.42, 0.3, 21.22], [-1.92, 6.12, 21.29], [-1.92, 2.1, 21.25], [-0.03, 4.0, 21.31], [-1.89, 2.15, 23.83], [-3.81, 7.87, 24.57], [-3.84, 3.89, 24.01], [-1.78, 5.7, 24.66], [-9.51, 6.94, 7.38], [-7.61, 4.76, 7.54], [-7.61, 0.69, 7.81], [-9.52, 2.56, 7.67], [-7.62, 0.84, 10.35], [-9.52, 6.6, 10.28], [-9.52, 2.69, 10.32], [-7.62, 4.49, 10.42], [-9.52, 2.69, 12.98], [-7.62, 0.56, 13.08], [-7.62, 4.51, 13.08], [-9.52, 6.34, 13.18], [-7.62, 4.52, 15.72], [-9.52, 2.4, 15.82], [-9.52, 6.35, 15.82], [-7.62, 0.27, 15.92], [-9.52, 6.36, 18.46], [-7.62, 4.23, 18.56], [-7.62, 0.28, 18.56], [-9.52, 2.11, 18.66], [-7.61, 0.3, 21.17], [-9.51, 6.06, 21.25], [-9.52, 2.13, 21.28], [-7.58, 3.95, 21.45], [-9.57, 2.15, 23.91], [-11.39, 0.01, 24.09], [-11.38, 3.99, 23.84], [-9.57, 5.8, 24.08], [-9.6, 3.12, 40.62], [-10.69, 5.48, 40.02], [-5.36, 1.67, 40.38], [-10.35, 0.61, 39.85], [-4.53, 4.29, 40.07], [-2.9, 2.09, 39.66], [-7.38, 4.47, 39.68], [-1.41, 7.89, 39.7], [-6.07, 7.12, 39.45], [-1.95, 5.34, 39.24], [-7.81, 1.63, 39.27], [-0.34, 2.91, 39.05], [-8.59, 6.77, 38.9], [-5.61, 2.92, 37.98], [-9.45, 4.3, 37.86], [-4.28, 0.51, 37.79], [-11.33, 6.82, 37.68], [-4.36, 5.77, 38.0], [-9.96, 1.52, 37.3], [-2.94, 3.54, 37.4], [-1.58, 1.07, 37.15], [-6.77, 5.33, 36.94], [-0.5, 4.36, 36.89], [-7.02, 0.22, 36.91], [-7.73, 2.8, 36.54], [-2.39, 6.26, 36.3], [-9.26, 6.35, 35.9], [-3.91, 1.88, 35.58], [-4.69, 4.42, 35.28], [-11.14, 0.37, 35.26], [-4.74, 7.25, 35.22], [-10.03, 3.58, 35.18], [-8.67, 1.1, 34.74], [-1.76, 3.35, 34.78], [-7.18, 6.81, 34.4], [-0.35, 5.8, 34.43], [-7.35, 4.08, 34.31], [-2.15, 0.42, 34.25], [-6.02, 1.53, 33.96], [-2.97, 5.69, 33.56], [-11.33, 1.94, 33.16], [-3.78, 3.06, 32.87], [-10.01, 7.29, 32.82], [-5.59, 5.57, 32.69], [-10.18, 4.56, 32.72], [-4.18, 0.12, 32.34], [-8.68, 2.37, 32.37], [-7.34, 7.79, 31.94], [-1.21, 4.11, 31.9], [-6.22, 3.1, 31.86], [-1.24, 6.95, 31.84], [-2.01, 1.61, 31.49], [-8.03, 5.06, 31.26], [-3.56, 5.16, 30.81], [-9.59, 0.64, 30.55], [-10.48, 3.19, 30.33], [-5.45, 7.0, 30.22], [-10.46, 6.03, 30.14], [-4.33, 2.51, 30.07], [-3.08, 7.88, 29.7], [-7.34, 1.96, 29.79], [-1.51, 5.69, 29.22], [-6.08, 4.63, 29.26], [-1.65, 3.0, 29.22], [-7.85, 7.0, 29.06], [-0.41, 0.39, 29.1], [-8.72, 4.42, 28.62], [-5.51, 0.65, 28.07], [-9.53, 1.94, 28.01], [-3.9, 5.93, 27.88], [-11.25, 4.4, 27.58], [-4.53, 3.24, 27.55], [-10.11, 7.18, 27.2], [-2.9, 1.23, 27.34], [-1.41, 6.78, 26.81], [-7.05, 2.96, 27.0], [-0.44, 1.75, 26.85], [-6.38, 5.97, 26.69], [-7.77, 0.38, 26.7], [-2.36, 3.99, 26.35], [-8.91, 4.98, 26.17]], "relaxed_positions_A": [[-5.71, 6.94, 7.38], [-3.8, 4.76, 7.54], [-3.8, 0.69, 7.81], [-5.71, 2.56, 7.67], [-3.81, 0.84, 10.35], [-5.71, 6.6, 10.28], [-5.71, 2.69, 10.32], [-3.81, 4.49, 10.42], [-5.71, 2.69, 12.98], [-3.81, 0.56, 13.08], [-3.81, 4.51, 13.08], [-5.71, 6.34, 13.18], [-3.81, 4.52, 15.72], [-5.71, 2.4, 15.82], [-5.71, 6.35, 15.82], [-3.81, 0.27, 15.92], [-5.71, 6.36, 18.46], [-3.81, 4.23, 18.56], [-3.81, 0.28, 18.56], [-5.71, 2.11, 18.66], [-3.82, 0.29, 21.2], [-5.7, 6.07, 21.36], [-5.7, 2.11, 21.3], [-3.81, 4.01, 21.44], [-5.68, 2.02, 23.93], [-7.59, 7.72, 23.79], [-7.55, 3.8, 24.14], [-5.68, 5.66, 24.45], [-1.9, 6.94, 7.38], [-11.42, 4.76, 7.54], [-11.42, 0.69, 7.81], [-1.91, 2.56, 7.67], [-11.42, 0.84, 10.35], [-1.9, 6.6, 10.28], [-1.9, 2.69, 10.32], [0.0, 4.49, 10.42], [-1.9, 2.69, 12.98], [0.0, 0.56, 13.08], [0.0, 4.51, 13.08], [-1.9, 6.34, 13.18], [0.0, 4.52, 15.72], [-1.9, 2.4, 15.82], [-1.9, 6.35, 15.82], [0.0, 0.27, 15.92], [-1.9, 6.36, 18.46], [0.0, 4.23, 18.56], [0.0, 0.28, 18.56], [-1.9, 2.11, 18.66], [-11.42, 0.28, 21.2], [-1.92, 6.11, 21.35], [-1.92, 2.1, 21.26], [-0.04, 3.99, 21.32], [-1.89, 2.12, 23.82], [-3.85, 7.85, 24.73], [-3.84, 3.87, 24.03], [-1.82, 5.7, 24.64], [-9.51, 6.94, 7.38], [-7.61, 4.76, 7.54], [-7.61, 0.69, 7.81], [-9.52, 2.56, 7.67], [-7.62, 0.84, 10.35], [-9.52, 6.6, 10.28], [-9.52, 2.69, 10.32], [-7.62, 4.49, 10.42], [-9.52, 2.69, 12.98], [-7.62, 0.56, 13.08], [-7.62, 4.51, 13.08], [-9.52, 6.34, 13.18], [-7.62, 4.52, 15.72], [-9.52, 2.4, 15.82], [-9.52, 6.35, 15.82], [-7.62, 0.27, 15.92], [-9.52, 6.36, 18.46], [-7.62, 4.23, 18.56], [-7.62, 0.28, 18.56], [-9.52, 2.11, 18.66], [-7.62, 0.28, 21.16], [-9.51, 6.04, 21.27], [-9.52, 2.13, 21.29], [-7.59, 3.94, 21.48], [-9.57, 2.11, 23.89], [-11.41, 0.0, 24.15], [-11.4, 3.97, 23.88], [-9.61, 5.78, 24.1], [-9.59, 3.15, 40.62], [-10.69, 5.52, 40.02], [-5.36, 1.7, 40.38], [-10.34, 0.64, 39.85], [-4.52, 4.32, 40.07], [-2.89, 2.12, 39.66], [-7.37, 4.51, 39.68], [-1.41, 7.92, 39.7], [-6.07, 7.15, 39.45], [-1.94, 5.37, 39.24], [-7.8, 1.67, 39.27], [-0.33, 2.94, 39.05], [-8.59, 6.8, 38.9], [-5.6, 2.95, 37.98], [-9.44, 4.33, 37.86], [-4.27, 0.54, 37.79], [-11.32, 6.86, 37.68], [-4.35, 5.81, 38.0], [-9.96, 1.55, 37.3], [-2.94, 3.58, 37.41], [-1.57, 1.1, 37.15], [-6.76, 5.37, 36.95], [-0.49, 4.39, 36.89], [-7.02, 0.26, 36.91], [-7.73, 2.83, 36.54], [-2.38, 6.29, 36.3], [-9.25, 6.39, 35.9], [-3.91, 1.92, 35.58], [-4.69, 4.46, 35.28], [-11.13, 0.41, 35.26], [-4.73, 7.29, 35.22], [-10.02, 3.62, 35.19], [-8.67, 1.14, 34.74], [-1.75, 3.39, 34.78], [-7.18, 6.85, 34.41], [-0.35, 5.84, 34.43], [-7.34, 4.12, 34.31], [-2.15, 0.45, 34.25], [-6.02, 1.56, 33.96], [-2.96, 5.72, 33.56], [-11.32, 1.98, 33.16], [-3.78, 3.1, 32.87], [-10.01, 7.33, 32.82], [-5.58, 5.6, 32.69], [-10.17, 4.59, 32.72], [-4.17, 0.16, 32.34], [-8.68, 2.41, 32.38], [-7.33, 7.82, 31.94], [-1.2, 4.15, 31.9], [-6.22, 3.13, 31.86], [-1.24, 6.98, 31.84], [-2.01, 1.64, 31.51], [-8.03, 5.1, 31.29], [-3.56, 5.16, 30.81], [-9.58, 0.64, 30.55], [-10.51, 3.17, 30.34], [-5.43, 7.02, 30.19], [-10.45, 6.02, 30.15], [-4.32, 2.47, 30.09], [-3.04, 7.89, 29.71], [-7.33, 1.94, 29.81], [-1.51, 5.7, 29.24], [-6.05, 4.59, 29.32], [-1.67, 2.98, 29.2], [-7.83, 6.99, 29.03], [-0.39, 0.36, 29.03], [-8.68, 4.41, 28.65], [-5.52, 0.68, 28.06], [-9.51, 1.89, 28.05], [-3.92, 5.97, 27.9], [-11.23, 4.44, 27.66], [-4.52, 3.22, 27.57], [-10.09, 7.11, 27.21], [-2.86, 1.19, 27.33], [-1.42, 6.71, 26.8], [-7.04, 2.95, 27.02], [-0.43, 1.9, 26.89], [-6.41, 5.93, 26.75], [-7.77, 0.4, 26.69], [-2.34, 3.99, 26.37], [-8.92, 4.92, 26.17]], "largest_force_eV_per_A": 0.059}, "run_times": ["structure search with the learned potential PET-MAD and D3 (165 atoms): 606 s on 16 vCPUs (AMD EPYC).", "r²SCAN+rVV10 potentials and edges of a bulk crystal in our DFT code (4 atoms): 4 s on 16 vCPUs (AMD EPYC).", "HSE06 band edges of a bulk crystal in our DFT code (4 atoms): 7 s on 16 vCPUs (AMD EPYC).", "r²SCAN+rVV10 relaxation of a slab in our DFT code, 7 runs (81 to 165 atoms): 25 to 685 s each on 16 vCPUs (AMD EPYC, Intel Xeon).", "r²SCAN+rVV10 single point of a slab in our DFT code, 3 runs (165 atoms): 325 to 392 s each on 60 vCPUs (Intel Xeon).", "r²SCAN+rVV10 single point of a slab in our DFT code, 4 runs (81 to 84 atoms): 43 to 270 s each on 16 vCPUs (AMD EPYC, Intel Xeon)."]}